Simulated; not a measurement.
{"property": "nucleation of a metal on a surface: a small cluster, flat against heaped", "metal": "Sb", "atoms": 6, "substrate": "Ag(111)", "series": ["Sb clusters on Ag(111), by the number of atoms", "Clusters of 6 atoms on Ag(111), by the metal", "Clusters of 6 Sb atoms, by the substrate"], "slab": "The slab was cut from the bulk crystal, and its lowest 32 atoms are held. Its cell has 64 atoms.", "method": "Plane-wave PAW DFT, with a dipole correction, a 3×3 k-mesh and 0.15 eV of Gaussian smearing, from which the energies are extrapolated to none. r²SCAN+rVV10 (cutoff 450 eV) chose the structures. RPBE (420 eV) and PBEsol (420 eV) relaxed those again wherever they give a value, with no wider search. Each of these has its own lattice constant. In the DFT code each final energy had a search for lower electronic states with collinear spins, which doesn't try every magnetic order. There is no spin–orbit, zero-point or thermal term, and no vibrations were calculated. The free atom is in each method's lowest state, which needn't be the real atom's.", "search": "The learned potentials PET-MAD-S v1.6.0 and PET-OMat-S v1.0.0 (with D3) relaxed 200 random, grown and altered starts, and any that split or came within 4.3 Å of its periodic image was dropped. r²SCAN+rVV10 at 450 eV on a 2×2 k-mesh shifted off Γ began to relax 13 of their low structures, and went on with 7, of which 3 had the full settings. A potential also chose some of the relaxations' steps, but every structure here ends on DFT's own forces (at most 0.06 eV/Å, or 0.08 in the other relaxed methods).", "definitions": "A cluster is heaped if an atom sits on top of others, or stands over 1.2 Å above one and clearly further from the slab, so an upright one counts. Any other is called flat, and can be tilted, puckered or even three-dimensional. Either may be a saddle. One under which a bond of the slab has parted counts apart, as reacted. Reactions, alloying and defects weren't searched for. But for their difference, the energies are of the lower of flat and heaped, and a positive binding is a gain.", "known_errors": "This method missed our own marks against measurements. In r²SCAN+rVV10, dimers' binding on metals had a median error of 47% (0.09 eV; always guessing the measured median gives 34%), too strong in 6 of 14, with the right sign in 10 of 11 changes over 0.1 eV. Lone atoms' binding, nearly all on metals, had a median error of 26% (0.53 eV; always guessing the measured median gives 15%), too strong in 21 of 26, with the right sign in 48 of 62 changes over 0.1 eV. Whether the flat cluster of six is the lower gave the observed wetting in 50 of 59 pairs, and wrongly said 'wets' in 9 and 'does not wet' in 0, while guessing that metals alone are wetted gets 50. No nitride, silica or passivated face was among these. A search of twice the effort from another seed, on 25 random pairs of this sort, ended over 0.1 eV lower for 8 of 129 structures and as much higher for 1 (by at most 1.2 eV, or 11% of that one's binding against free atoms). It found 6 forms that the first hadn't, and missed 3. With a denser mesh (and a metal one layer thicker) or a wider sheet, the binding per atom of 12 clusters of four against free atoms moved by at most 0.09 eV (2%). Heaped less flat moved by at most 0.11 eV (10% of its mean size), but for one case whose new search missed the lowest heap, by 2.0 eV.", "doubts": ["Some of these results are doubtful; see the notes after them."], "energies_eV": {"heaped less flat, for the whole cluster (positive if flat is lower)": {"r²SCAN+rVV10": 1.05, "RPBE": 0.66, "PBEsol": 1.09}, "binding per atom, against lone adatoms": {"r²SCAN+rVV10": 0.42, "RPBE": 0.39, "PBEsol": 0.43}, "binding of the last atom, against a lone adatom": {"r²SCAN+rVV10": 0.34, "RPBE": 0.26, "PBEsol": 0.41}, "binding per atom, against free atoms": {"r²SCAN+rVV10": 3.11, "RPBE": 2.43, "PBEsol": 3.42}, "binding against two clusters, of 4 and 2 atoms": {"r²SCAN+rVV10": 0.29, "RPBE": 0.15, "PBEsol": 0.33}, "binding against two clusters, of 3 and 3 atoms": {"r²SCAN+rVV10": 0.0, "RPBE": -0.26, "PBEsol": -0.05}}, "agreement_on_the_sign": {"heaped less flat, for the whole cluster (positive if flat is lower)": "all 3 methods agree", "binding per atom, against lone adatoms": "all 3 methods agree"}, "structures_in_r²SCAN+rVV10": {"surface_cell_ang": [[11.53, 0.0], [5.77, 9.99]], "flat": {"shape": "planar", "raised_atoms": 0, "distances_between_neighbours_ang": [2.84, 2.84, 2.95, 3.13, 3.15, 3.18, 3.19], "each_atom's_nearest_in_the_slab_ang": ["Ag 2.87, Ag 2.93, Ag 2.94", "Ag 2.86, Ag 2.92, Ag 2.94", "Ag 2.81, Ag 2.85, Ag 3.06", "Ag 2.84, Ag 2.84, Ag 3.04", "Ag 2.84, Ag 2.85, Ag 3.05", "Ag 2.81, Ag 2.83, Ag 3.08"], "heights_over_the_clean_slab's_highest_atom_but_H_ang": [2.39, 2.39, 2.34, 2.35, 2.36, 2.34], "largest_move_of_a_slab_atom_but_H_ang": 0.12, "bader_charge_e": 0.24, "atoms'_Hirshfeld_moments_muB": [0.0, 0.0, 0.0, 0.0, 0.0, 0.0], "moment_of_the_cell_muB": 0.0, "work_function_eV": 4.49, "binding_within_the_cluster_lifted_off_and_frozen_eV": 10.03, "binding_of_that_frozen_cluster_to_the_slab_eV": 8.64, "distance_to_its_periodic_image_ang": 5.2, "atoms_from_its_middle_ang": ["Sb -1.28 -0.71 0.03", "Sb 1.28 0.75 0.03", "Sb 0.34 -3.45 -0.02", "Sb -0.34 3.45 -0.01", "Sb -2.80 2.02 0.00", "Sb 2.80 -2.05 -0.02"], "nearest_slab_atoms_ang": ["Ag -0.02 -5.00 -2.34", "Ag 4.36 -2.47 -2.33", "Ag 1.45 -2.48 -2.46", "Ag 0.01 5.06 -2.32", "Ag -4.36 2.53 -2.32", "Ag -1.47 2.57 -2.46", "Ag 0.00 0.04 -2.43", "Ag 2.91 0.04 -2.29", "Ag -1.46 -2.48 -2.30", "Ag -2.91 0.02 -2.30", "Ag 1.46 2.54 -2.29"]}, "heaped": {"shape": "three-dimensional", "raised_atoms": 1, "distances_between_neighbours_ang": [2.85, 2.85, 2.89, 2.92, 2.92, 2.94, 2.99], "each_atom's_nearest_in_the_slab_ang": ["Ag 2.77, Ag 2.90, Ag 3.16", "Ag 2.91, Ag 2.93, Ag 2.94", "Ag 4.15", "Ag 2.81, Ag 2.94, Ag 3.18", "Ag 2.91, Ag 2.92, Ag 2.97", "Ag 2.91, Ag 2.92, Ag 2.94"], "heights_over_the_clean_slab's_highest_atom_but_H_ang": [2.32, 2.43, 4.15, 2.4, 2.43, 2.38], "largest_move_of_a_slab_atom_but_H_ang": 0.12, "bader_charge_e": 0.13, "atoms'_Hirshfeld_moments_muB": [0.0, 0.0, 0.0, 0.0, 0.0, 0.0], "moment_of_the_cell_muB": 0.0, "work_function_eV": 4.28, "binding_within_the_cluster_lifted_off_and_frozen_eV": 10.76, "binding_of_that_frozen_cluster_to_the_slab_eV": 6.86, "distance_to_its_periodic_image_ang": 4.4, "atoms_from_its_middle_ang": ["Sb 0.64 -0.60 -0.37", "Sb -1.94 2.82 -0.26", "Sb -1.24 0.67 1.47", "Sb 3.54 -0.26 -0.28", "Sb -3.49 0.33 -0.25", "Sb 2.49 -2.95 -0.30"], "nearest_slab_atoms_ang": ["Ag -0.49 -1.43 -2.75", "Ag 3.89 1.15 -2.69", "Ag 1.02 1.12 -2.67", "Ag -0.42 3.58 -2.63", "Ag -4.81 1.14 -2.72", "Ag 3.91 -3.92 -2.65", "Ag 2.50 -1.42 -2.78", "Ag -3.32 -1.39 -2.61", "Ag -1.87 1.09 -2.62", "Ag 1.00 -3.89 -2.66", "Ag -3.37 3.62 -2.70", "Ag 5.34 -1.39 -2.64"]}}, "lone_adatom": {"binding_against_the_free_atom_eV": {"r²SCAN+rVV10": 2.69, "RPBE": 2.04, "PBEsol": 2.99}, "in_r²SCAN+rVV10": {"each_atom's_nearest_in_the_slab_ang": ["Ag 2.69, Ag 2.69, Ag 2.70"], "heights_over_the_clean_slab's_highest_atom_but_H_ang": [2.05], "largest_move_of_a_slab_atom_but_H_ang": 0.1, "bader_charge_e": 0.04, "atoms'_Hirshfeld_moments_muB": [0.0], "moment_of_the_cell_muB": 0.0, "work_function_eV": 4.66}}, "free_atom's_unpaired_electrons": {"r²SCAN+rVV10": 3.0, "RPBE": 3.0, "PBEsol": 3.0}, "clean_slab_in_r²SCAN+rVV10": {"work_function_eV": 4.53}, "other_runs": "Those of the lone adatom, the clean slab and the other references are in this pair's record of two atoms, and each smaller cluster's in its own.", "notes_on_the_results": {"doubts": ["With 6 Sb a learned potential gave a lower structure that came too near its periodic image, such as an endless chain, so a larger cell may hold a lower and longer shape."]}, "run_times": ["search for a cluster's structures on the learned potential PET-MAD-S v1.6.0 (70 atoms): 783 s on 8 vCPUs (AMD EPYC).", "search for a cluster's structures on the learned potential PET-OMat-S v1.0.0 (70 atoms): 448 s on 8 vCPUs (AMD EPYC).", "r²SCAN+rVV10 points of a first look at a cluster (first steps chosen on PET-MAD-S v1.6.0, corrected to them), in the DFT code, 8 runs (70 atoms): 17 to 19 s each on one H100.", "r²SCAN+rVV10 points of a first look at a cluster (first steps chosen on PET-OMat-S v1.0.0, corrected to them), in the DFT code, 5 runs (70 atoms): 15 to 16 s each on one H100.", "r²SCAN+rVV10 points that relax a cluster (first steps chosen on PET-MAD-S v1.6.0, corrected to them), in the DFT code (70 atoms): 23 s on one H100.", "r²SCAN+rVV10 points that relax a cluster, with the search for lower states (first steps chosen on PET-MAD-S v1.6.0, corrected to them), in the DFT code, 2 runs (70 atoms): 36 to 37 s each on one H100.", "r²SCAN+rVV10 points that relax a cluster, with the search for lower states (first steps chosen on PET-OMat-S v1.0.0, corrected to them), in the DFT code (70 atoms): 34 s on one H100.", "RPBE points that relax a cluster, with the search for lower states (first steps chosen on PET-MAD-S v1.6.0, corrected to them), in the DFT code, 2 runs (70 atoms): 29 to 30 s each on one H100.", "PBEsol points that relax a cluster, with the search for lower states (first steps chosen on PET-MAD-S v1.6.0, corrected to them), in the DFT code, 2 runs (70 atoms): 26 to 27 s each on one H100.", "r²SCAN+rVV10 single points of a cluster lifted off its slab, with the search for lower states, in the DFT code, 2 runs (6 atoms): 11 to 13 s each on one H100."]}